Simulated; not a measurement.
{"formula": "BaMg13", "space_group": "Fm-3c", "property": "Bader charges", "method": {"name": "r²SCAN, with Bader's analysis of the density", "program": "our DFT code", "known_error": "In our tests on over 100 crystals, our DFT code's and VASP's mean charges of an element differed by 0.01 e in the median, and by about 0.3 e at most, in perchlorates, where our DFT code's match a calculation with all the electrons."}, "notes": ["Sites are numbered by element in the order of the structure's list, and are given only where an element's atoms differ by 0.05 e or more.", "A Bader charge is not an oxidation state: in a salt it's usually smaller, and in an alloy it also counts how the atoms share the space.", "Our own script averages the atoms' charges, and gives any maximum of the density on a bond between two like atoms of a non-metal or metalloid to those atoms.", "Electrons between the atoms, as in an electride, count as an atom's unless the density has a maximum there."], "values": {"mean_charges_e": {"Ba": 1.22, "Mg": -0.09}, "charges_of_unlike_sites_e": {"Mg1": -2.73, "Mg2": 0.13}, "mean_basin_volumes_Å3": {"Ba": 34.3, "Mg": 25.4}}, "structure": {"cell": {"a": 14.287}, "sites": [["Ba", "8a", 0.25, 0.25, 0.25], ["Mg", "8b", 0, 0, 0], ["Mg", "96i", 0, 0.1172, 0.1789]], "relaxed_in": "r²SCAN", "starting_structure": "a guess, made by putting other elements into another crystal's structure, and relaxing or resizing it with learned potentials"}, "ground_state": {"method": "r²SCAN", "program": "our DFT code", "energy_above_hull_meV_per_atom": 0, "magnetic_order": "none"}, "run_times": {"this_property": ["Our DFT code, r²SCAN single point with Bader charges (28 atoms, 5×5×5 k-mesh): 19 s on 16 vCPUs (AMD EPYC)."]}}